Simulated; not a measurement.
{"formula": "Y5Sn3C", "space_group": "P6_3/mcm", "property": "magnetic ground state among collinear orders", "method": {"name": "r²SCAN", "program": "dft", "known_error": "On metals with no moment on V to Ni or in an f shell in our tests, it told rightly whether a magnet has a net moment or is an antiferromagnet in 4 of 7, gave moments to 7 of 18 that have no magnetic order, and made weak magnets' moments several times too large. Its competing phases and elements may have used any of our builds. Put on one zero, their energies agreed within 0.13 meV per atom in nine of ten, but about one magnetic run in fifty ended in another state."}, "notes": ["The moments are spins alone, and a site's is that within a sphere whose radius is about 0.4 of its atom's shortest bond.", "A label such as Y1 counts that element's sites, in the structure's order.", "The values with spin–orbit coupling rest on a further run, with no atom moved and the spins started along c. All the others leave it out.", "The polarisation is averaged over about 0.1 eV."], "caution": "Some of these results are doubtful; see the notes after them.", "structure": {"cell": {"a": 8.955, "c": 6.57}, "sites": [["Y", "4d", "1/3", "2/3", 0], ["Y", "6g", 0.2123, 0, 0.25], ["Sn", "6g", 0.5905, 0, 0.25], ["C", "2b", 0, 0, 0]], "relaxed_in": "r²SCAN", "starting_structure": "a guess, made by putting other elements into another crystal's structure, and relaxing or resizing it with learned potentials"}, "values": {"magnetic_order": "ferromagnetic", "kind_of_order_is_decided_in_this_method": false, "net_moment_μB_per_formula_unit": 0.52, "magnetisation_T": 0.026, "site_moments_μB": {"Y1": 0.1, "C": 0.04}, "spin_polarisation_at_fermi_level_percent": 0, "with_spin_orbit": {"net_spin_moment_μB_per_formula_unit": 0.54}, "without_it_on_the_same_k_points": {"net_spin_moment_μB_per_formula_unit": 0.55}, "list_of_orders": [{"order": "parallel spins", "energy_meV_per_magnetic_atom": 0}, {"order": "no moments", "energy_meV_per_magnetic_atom": 4.3}]}, "ground_state": {"method": "r²SCAN", "program": "dft", "energy_above_hull_meV_per_atom": 17}, "notes_on_the_results": {"notes": ["By their coarse meshes of k-points, the list's energies can be several meV off.", "The magnetic order is undecided, since a rougher run with opposed spins, which are slight within the atomic spheres, ended near or below parallel spins and wasn't followed up. The values are for the lowest of the other states. DFT often gives a metal weak moments that the real one lacks, so this one's may not be real.", "No state is clearly lower than this one, of those found from seven collinear starts. The list's distances and energies, per magnetic atom, are from rougher runs with fewer k-points, on the structure relaxed from parallel spins. With the two compared states relaxed and with the full k-points, the best other state lies 4.5 meV per magnetic atom higher. One rougher run, whose opposed spins are slight within the atomic spheres, ended 1.1 meV per magnetic atom above parallel spins, and isn't counted among the other states. So parallel spins may lead by less or not at all. The atoms that count as magnetic here are 2/5 of the Y."]}}